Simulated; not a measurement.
{"formula": "Sr3Lu4O9", "space_group": "R3", "property": "surface energy and band edges", "of": {"face": "(1 0 -1 4)", "terminations": ["O, with Sr at 0.25 Å beneath it as cut", "Lu, with O at 0.21 Å beneath it as cut"]}, "method": {"name": "r²SCAN on a slab, with HSE06 for the band edges that are marked so", "program": "dft", "known_error": "We haven't tested such a face's values against measurement."}, "notes": ["The cut breaks 11.2 Lu–O (2.17 to 2.40 Å) and 6.4 Sr–O (2.49 to 2.69 Å) bonds per nm², for the two new faces together.", "The slab's two sides differ, so its energy and stress are their means, and any pair of numbers is in the order of the terminations.", "The slab is bare and stoichiometric. A learned potential (PET-OMat) chose its cut and starting positions, from which r²SCAN relaxed it, with its middle held. A reconstruction may have been missed.", "The remaining notes are on the crystal's structure and ground state.", "The gap in r²SCAN is typically 20 to 30% too narrow, by our tests."], "caution": "Some of these results are doubtful; see the notes after them.", "structure": {"cell": {"a": 5.862, "c": 24.71}, "sites": [["Sr", "3a", 0, 0, 0], ["Sr", "3a", 0, 0, 0.1704], ["Sr", "3a", 0, 0, 0.568], ["Lu", "3a", 0, 0, 0.3047], ["Lu", "3a", 0, 0, 0.4296], ["Lu", "3a", 0, 0, 0.743], ["Lu", "3a", 0, 0, 0.8685], ["O", "9b", 0.0218, 0.6133, 0.0351], ["O", "9b", 0.0821, 0.3449, 0.4775], ["O", "9b", 0.0875, 0.7491, 0.9188]], "relaxed_in": "r²SCAN", "starting_structure": "a guess, made by putting other elements into another crystal's structure, and relaxing or resizing it with learned potentials", "slab": {"atoms": 80, "thickness_A": 19.6, "surface_cell": {"a": 5.86, "b": 10.66, "gamma": 90.0}}}, "values": {"mean_surface_energy_J_per_m2": 1.37, "ionisation_energy_eV": null, "electron_affinity_eV": null, "mean_tensile_surface_stress_averaged_over_directions_N_per_m": 1.0, "outer_atoms_move_out_from_slab_middle_A": [{"O": -0.01}, {"Lu": -0.05}]}, "ground_state": {"method": "r²SCAN", "program": "dft", "energy_above_hull_meV_per_atom": 53, "magnetic_order": "none"}, "notes_on_the_results": {"notes": ["Once relaxed, the slab seems to have an electric field inside, which tilts its levels from one face to the other. So its levels are unreliable, and aren't given as values.", "Relaxing moves O atoms by up to 1.1 Å, so the values are of a face that has rearranged, and may no longer end as it was cut.", "The slab has a gap of at most 0.2 eV, because its faces have states of their own or charge passes between them. Moments or a larger reconstruction could widen the gap and lower the energy."]}, "run_times": {"this_property": ["The learned potential PET-OMat, first guess at the structure, which DFT may not use (16 atoms): 7 s on 4 vCPUs (AMD EPYC).", "The learned potential PET-OMat, screening and relaxations of candidate slabs, 6 runs (at most 128 atoms): from 1.8 min (1 face) to 12 min (15 faces) on 16 vCPUs (AMD EPYC), summing to 28 min.", "r²SCAN single point, 26 runs: from 22 s (48 atoms, 16 k-points, cell with vacuum) to 15 min (128 atoms, 30 k-points, cell with vacuum) on 16 vCPUs, summing to 1.7 h.", "r²SCAN single point, 7 runs (16 atoms): from 25 s (48 k-points) to 68 s (135 k-points) on 4 vCPUs (AMD EPYC), summing to 4.2 min.", "r²SCAN relaxation in a fixed cell, 3 runs (cell with vacuum): from 41 s (48 atoms, 6 k-points, 7 steps) to 4.9 min (80 atoms, 28 k-points, 4 steps) on 16 vCPUs (AMD EPYC), summing to 10 min.", "r²SCAN single point with band energies (80 atoms, 60 k-points, bands at 22 k-points, cell with vacuum): 9.8 min on 16 vCPUs (AMD EPYC).", "r²SCAN single point with band energies, 2 runs (16 atoms, bands at 1 k-point): 10 s (25 k-points) and 11 s (32 k-points) on 4 vCPUs (AMD EPYC).", "HSE06 single point, 2 runs: 17 s (16 atoms, 25 k-points) and 3.2 min (48 atoms, 8 k-points, cell with vacuum) on 16 vCPUs (AMD EPYC).", "Together these used 41 vCPU-hours.", "These runs were for 10 cuts of its faces together."]}}